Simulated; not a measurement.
{"formula": "RbLu(SeO3)2", "space_group": "P6_3mc", "property": "Bader charges", "method": {"name": "r²SCAN, with Bader's analysis of the density", "program": "our DFT code", "known_error": "In our tests on over 100 crystals, our DFT code's and VASP's mean charges of an element differed by 0.01 e in the median, and by about 0.3 e at most, in perchlorates, where our DFT code's match a calculation with all the electrons."}, "notes": ["Sites are numbered by element in the order of the structure's list, and are given only where an element's atoms differ by 0.05 e or more.", "A Bader charge is not an oxidation state: in a salt it's usually smaller, and in an alloy it also counts how the atoms share the space.", "Our own script averages the atoms' charges, and gives any maximum of the density on a bond between two like atoms of a non-metal or metalloid to those atoms.", "The remaining notes are on the crystal's structure and ground state.", "The gap in r²SCAN is typically 20 to 30% too narrow, by our tests."], "structure": {"cell": {"a": 5.765, "c": 12.327}, "sites": [["Rb", "2b", "1/3", "2/3", 0], ["Lu", "2b", "1/3", "2/3", 0.3094], ["Se", "2a", 0, 0, 0.3512], ["Se", "2b", "1/3", "2/3", 0.65], ["O", "6c", 0.1523, 0.8477, 0.4142], ["O", "6c", 0.4862, 0.5138, 0.7096]], "relaxed_in": "r²SCAN", "starting_structure": "a guess, made by putting other elements into another crystal's structure, and relaxing or resizing it with learned potentials"}, "values": {"mean_charges_e": {"Rb": 0.89, "Lu": 2.28, "Se": 2.09, "O": -1.22}, "charges_of_unlike_sites_e": {"Se1": 2.05, "Se2": 2.12}, "mean_basin_volumes_Å3": {"Rb": 26.2, "Lu": 11.8, "Se": 16.3, "O": 16.7}}, "ground_state": {"method": "r²SCAN", "program": "our DFT code", "energy_above_hull_meV_per_atom": 0, "magnetic_order": "none"}, "notes_on_the_results": {"notes": ["The basins leave out 4% of the cell, where the density is under 0.001 electrons per bohr³."]}, "run_times": {"this_property": ["Our DFT code, r²SCAN single point with Bader charges (20 atoms, 147 k-points): 52 s on 4 vCPUs (Intel Xeon)."]}}